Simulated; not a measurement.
{"series": "Paramagnetic pairs with Si on a site of N in β-Si₃N₄, at the charge +2", "what_changes": "its partner (a small v is a vacancy)", "about": "These values are gathered from the members' own records, and the series may have further members that aren't given here. A pair of members is compared in the methods that have both. The methods disagree on it if two put it in opposite orders, each by more than any stated margin, and it's otherwise too close to tell if one is within that margin. Signs are counted likewise. A percentage is null where the mean size is within the margin. Agreement between methods doesn't show that they're right.", "quantities": [{"quantity": "the principal hyperfine coupling of ¹⁴N, for the shell and along the axis where it's largest in HSE06, in MHz"}, {"quantity": "the principal hyperfine coupling of ²⁹Si, for the shell and along the axis where it's largest in HSE06, in MHz"}]}